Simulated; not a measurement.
{"subject": "Segregation of Cu to the (11-24)[1-100] symmetric tilt boundary of Ru (hcp)", "series": ["Guests at the (11-24)[1-100] symmetric tilt boundary of Ru (hcp), in which the guest changes", "Cu at the grain boundaries of Ru (hcp), in which the boundary changes", "Cu at the (11-24)[1-100] symmetric tilt boundary of hcp metals, in which the host changes"], "method": "Plane-wave PAW r²SCAN, at a cutoff of 450 eV, with no spin–orbit coupling, zero-point energy or entropy. The periodic cell has 120 sites and one guest for every 0.65 nm² of the boundary, 8.3 Å from its images. Its size is fixed, and its second boundary, whose atoms are held, is 12.9 Å away. The learned potential PET-MAD proposed forms at the boundary from 20 starts. r²SCAN relaxed 6 of those forms, mostly the likeliest to be lowest. The perfect crystal, in a cell of 96 sites, was searched likewise. The starts had the guest both on sites and in holes, and an atom that it replaces goes to the perfect crystal. A guest beside a vacancy wasn't tried, and a large one may lie lower there. Relaxations ran to 0.015 eV/Å, looser than the program's default, on 6 k-points with a Gaussian smearing of 0.25 eV. Each energy is a single point on 34 k-points, at a smearing of 0.15 eV, with a search for lower electronic states, extrapolated to no smearing. In those the program solves a few k-points and interpolates to the rest, which isn't its default, and the search's trials take a coarser mesh. The other cells' meshes are about as dense. The other methods are such single points on r²SCAN's lowest structures, scaled to their own volume of Ru: PBEsol (360 eV, lengths × 0.9954) and RPBE (360 eV, lengths × 1.0116). Neighbours are an element's atoms up to 1.25 times as far as its nearest. A segregation energy is a form's energy less that of the guest's lowest form in the perfect crystal, so a negative one means that the boundary binds it. Whether the guest would dissolve or precipitate isn't tested.", "known_errors": "In our tests on 14 cases in metals, twice the area moved the lowest segregation energy by 0.04 eV on average (6% of the mean size, and at most 0.20 eV), and the change in the work of separation by 0.05 eV on average (5% of the mean size, and at most 0.39 eV). Harder searches on other potentials found a form over 0.05 eV lower, in the bulk or at the boundary, in none of 40 random cases, and on the faces in 1 of 40.", "lab_check": "This sort missed its lab check, of segregation energies in metals. Differences between guests' enthalpies in one metal were off by 0.43 eV, or 139% of their measured size. The median of three of our higher-energy boundaries stood for a polycrystal. Ours is the lowest site's energy at 0 K, while a measurement is made hot, and averages over many sites.", "clean_boundary": {"method": "r²SCAN", "crystal": "hcp", "disorientation_deg": 76.47, "energy_J_m2": 1.985, "excess_volume_A": 0.33, "work_of_separation_J_m2": 5.03, "roomiest_hole_radius_A": 2.19, "roomiest_hole_radius_in_the_bulk_A": 1.89, "repeat_in_coincidence_cells": 1, "found_by": "A search of 1,062 trials on interatomic potentials, ranked by the learned PET-MAD, varied the grains' slide, the boundary's number of atoms and its repeat, at the crystal's composition. r²SCAN relaxed the lowest candidates, and this is the lowest of those that ended soundly, or the simplest that ties with it."}, "in_the_perfect_crystal": [{"form": "in place of Ru", "r²SCAN": {"site_without_the_guest": {"neighbours": "12 Ru at a mean 2.67 Å", "Voronoi_volume_A3": 13.5}, "guest_to_neighbours_A": {"Ru": [2.65, 2.65, 2.65, 2.65, 2.65, 2.65, 2.71, 2.71, 2.71, 2.71, 2.71, 2.71]}, "guest_Voronoi_volume_A3": 13.6, "largest_move_of_the_host_A": 0.02, "guest_Bader_charge_e": 0.07}}], "at_the_boundary": [{"form": "in place of Ru, on the plane (the roomiest site)", "such_places_per_nm2": 6.2, "r²SCAN": {"site_without_the_guest": {"neighbours": "12 Ru at a mean 2.77 Å", "Voronoi_volume_A3": 15.5}, "guest_to_neighbours_A": {"Ru": [2.72, 2.72, 2.76, 2.76, 2.77, 2.77, 2.79, 2.79, 2.79, 2.79, 2.81, 2.81]}, "guest_Voronoi_volume_A3": 15.6, "largest_move_of_the_host_A": 0.03, "guest_Bader_charge_e": 0.07}}, {"form": "in place of Ru, 1.2 Å from the plane", "such_places_per_nm2": 12.4, "r²SCAN": {"site_without_the_guest": {"neighbours": "10 Ru at a mean 2.63 Å", "Voronoi_volume_A3": 14.0}, "guest_to_neighbours_A": {"Ru": [2.35, 2.49, 2.54, 2.57, 2.61, 2.64, 2.65, 2.77, 2.81, 2.82]}, "guest_Voronoi_volume_A3": 13.9, "largest_move_of_the_host_A": 0.04, "guest_Bader_charge_e": 0.02}}, {"form": "in place of Ru, 3.6 Å from the plane (the tightest site)", "such_places_per_nm2": 12.4, "r²SCAN": {"site_without_the_guest": {"neighbours": "12 Ru at a mean 2.67 Å", "Voronoi_volume_A3": 13.4}, "guest_to_neighbours_A": {"Ru": [2.53, 2.58, 2.58, 2.63, 2.65, 2.68, 2.69, 2.7, 2.7, 2.71, 2.81, 2.83]}, "guest_Voronoi_volume_A3": 13.5, "guest_Bader_charge_e": 0.07}}, {"form": "in place of Ru, 1.8 Å from the plane", "such_places_per_nm2": 12.4, "r²SCAN": {"site_without_the_guest": {"neighbours": "11 Ru at a mean 2.68 Å", "Voronoi_volume_A3": 14.6}, "guest_to_neighbours_A": {"Ru": [2.61, 2.64, 2.65, 2.65, 2.66, 2.71, 2.71, 2.71, 2.73, 2.75, 2.75]}, "guest_Voronoi_volume_A3": 14.7}}, {"form": "interstitial, on the plane", "such_places_per_nm2": 6.2, "r²SCAN": {"nearest_site_of_the_clean_cell_A": 2.06, "guest_to_neighbours_A": {"Ru": [2.31, 2.31, 2.43, 2.43, 2.46, 2.46, 2.52, 2.57, 2.71]}, "guest_Voronoi_volume_A3": 11.7, "largest_move_of_the_host_A": 0.28, "guest_Bader_charge_e": -0.03}}, {"form": "in place of Ru, 2.6 Å from the plane", "such_places_per_nm2": 12.4, "r²SCAN": {"site_without_the_guest": {"neighbours": "12 Ru at a mean 2.68 Å", "Voronoi_volume_A3": 13.6}, "guest_to_neighbours_A": {"Ru": [2.53, 2.56, 2.63, 2.64, 2.65, 2.66, 2.66, 2.68, 2.71, 2.79, 2.79, 2.81]}, "guest_Voronoi_volume_A3": 13.5, "guest_Bader_charge_e": 0.06}}], "cohesion": {"method": "The cell is parted at the weakest cut that was found for the clean boundary (others may be as weak) by 13 Å of vacuum, with a dipole correction, and relaxed. The change in the work of separation is the guest's energy on the faces less that in its lowest form at the boundary (Rice and Wang's measure), so a positive one strengthens it and a negative one embrittles it. This is ideal brittle parting, with no plasticity, and it matters only as far as the guest gathers there. r²SCAN relaxed 2 of the potential's forms on the faces. Some places that would also draw an added Ru atom out of the perfect crystal aren't counted for an added guest.", "lab_check": "This sort passed its lab check, of the sign of a guest's effect on cohesion in metals. Most of those measurements are loose, and the size of the change is unchecked.", "doubts": ["Some of these results are doubtful; see the notes after them."], "with_the_guest_in_its_lowest_form_on_or_just_under_either_face": {"form": "in place of Ru, in the outermost plane of a face", "r²SCAN": {"site_without_the_guest": {"neighbours": "6 Ru at a mean 2.60 Å"}, "guest_to_neighbours_A": {"Ru": [2.52, 2.56, 2.57, 2.66, 2.7, 2.76]}, "largest_move_of_the_host_A": 0.05, "guest_Bader_charge_e": 0.04, "change_in_work_function_eV": 0.06, "segregation_energy_eV": -1.51}, "change_in_work_of_separation_eV_per_guest": {"r²SCAN": -0.91, "PBEsol": -1.08, "RPBE": -0.96}, "at_this_coverage": {"r²SCAN": {"J_m2": -0.23, "percent_of_the_clean_work": -4.5}}, "agreement": "The methods agree on the sign. In r²SCAN, PBEsol and RPBE it lowers the work of separation of the boundary. They span 0.17 eV, or 16% of the largest."}, "with_the_guest_left_where_that_cut_finds_it": "the same form", "notes_on_the_results": {"doubts": ["In r²SCAN, on the faces, the cell without the guest is magnetic, which may be an artefact."]}}, "structure": {"about": "The lowest form at the boundary, relaxed in r²SCAN, in Å, from the guest outwards. The boundary is normal to z.", "cell": [[4.684, -6.886, 0.0], [4.684, 6.886, 0.0], [0.0, 0.0, 25.767]], "atoms": "Cu 0.00 0.00 0.00; Ru -0.01 -2.05 1.79; Ru -0.01 -2.05 -1.79; Ru -1.54 1.40 -1.81; Ru -1.54 1.41 1.81; Ru 0.76 0.31 2.65; Ru 0.76 0.31 -2.65; Ru 0.78 2.42 1.15; Ru 0.78 2.42 -1.15; Ru 2.33 -1.01 -1.15; Ru 2.34 -1.01 1.15; Ru -2.35 -1.02 1.15; Ru -2.35 -1.02 -1.15; Ru -1.55 3.40 0.00; Ru -1.53 -3.47 0.00; Ru 3.14 1.41 -1.78; Ru 3.14 1.41 1.77; Ru -1.52 -0.75 3.55; Ru -1.52 -0.75 -3.55; Ru -0.03 2.69 3.55; Ru -0.03 2.69 -3.56; Ru 4.67 -0.01 0.00; Ru 0.79 -4.46 1.16; Ru 0.79 -4.46 -1.16; Ru -2.32 -3.14 2.61; Ru -2.32 -3.14 -2.61; Ru 2.38 -3.14 2.61; Ru 2.38 -3.14 -2.61; Ru -3.94 0.31 2.62; Ru -3.94 0.31 -2.62; Ru 0.79 -1.82 4.33; Ru 0.78 -1.82 -4.34; Ru 3.16 -0.76 -3.56; Ru 3.16 -0.75 3.56; Ru -0.02 4.86 -1.76; Ru -0.02 4.86 1.76; Ru -2.34 1.63 4.33; Ru -2.34 1.63 -4.33; Ru 2.35 1.63 -4.34; Ru 2.35 1.63 4.34; Ru 0.01 0.57 5.19; Ru 0.01 0.57 -5.19; Ru -0.04 -4.18 3.54; Ru -0.04 -4.18 -3.55; Ru -1.57 -2.87 5.18; Ru -1.57 -2.87 -5.19; Ru -2.34 -0.50 6.01; Ru -2.34 -0.50 -6.01; Ru 2.34 -0.50 -6.01; Ru 2.34 -0.50 6.01; Ru 0.78 5.07 4.33; Ru 0.78 5.07 -4.33; Ru 0.79 2.94 6.01; Ru 0.79 2.94 -6.01; Ru -1.56 4.01 5.19; Ru -1.56 4.01 -5.19; Ru 0.00 -1.55 6.87; Ru 0.00 -1.55 -6.87; Ru 0.79 -3.95 6.00; Ru 0.78 -3.95 -6.01; Ru -1.55 1.89 6.87; Ru -1.55 1.89 -6.87; Ru 0.78 0.82 7.69; Ru 0.78 0.82 -7.70; Ru 3.13 1.89 6.87; Ru 3.13 1.89 -6.87; Ru 0.01 -6.32 5.19; Ru 0.01 -6.32 -5.19; Ru -2.33 -2.62 7.69; Ru -2.33 -2.62 -7.69; Ru 2.35 -2.62 -7.69; Ru 2.36 -2.62 7.69; Ru -3.91 0.82 7.69; Ru -3.91 0.82 -7.69; Ru -1.56 -0.23 8.55; Ru -1.56 -0.23 -8.55; Ru 0.00 5.33 6.87; Ru 0.00 5.33 -6.87; Ru 3.13 -0.23 8.55; Ru 3.12 -0.23 -8.55; Ru 0.01 3.21 8.55; Ru 0.00 3.21 -8.55; Ru 0.01 -3.68 8.55; Ru 0.00 -3.68 -8.55; Ru 0.82 -1.30 9.32; Ru 0.82 -1.30 -9.32; Ru 2.31 2.14 9.32; Ru 2.31 2.15 -9.32; Ru -2.37 2.14 9.32; Ru -2.38 2.15 -9.32; Ru 0.03 1.09 10.27; Ru 0.03 1.09 -10.27; Ru -1.59 -2.36 10.26; Ru -1.59 -2.36 -10.27; Ru 0.82 5.59 9.32; Ru 0.82 5.59 -9.33; Ru -1.59 4.53 10.26; Ru -1.59 4.53 -10.27; Ru 2.33 -0.02 11.10; Ru 2.33 -0.02 -11.10; Ru -2.36 -0.02 11.10; Ru -2.36 -0.02 -11.10; Ru 0.80 3.42 11.10; Ru 0.80 3.42 -11.10; Ru 0.80 -3.46 11.10; Ru 0.80 -3.46 -11.10; Ru 0.00 -1.04 11.72; Ru 0.00 -1.04 -11.72; Ru 0.03 -5.80 10.26; Ru 0.03 -5.80 -10.26; Ru -1.55 2.40 11.72; Ru -1.55 2.40 -11.72; Ru -1.56 -4.48 11.72; Ru -1.56 -4.48 -11.72; Ru 0.79 1.41 12.88; Ru 0.00 5.85 11.72; Ru 0.00 5.85 -11.72; Ru 2.34 -2.03 12.88; Ru -2.34 -2.03 12.88; Ru 0.79 -5.47 12.88"}, "run_times": ["relaxations with the learned potential PET-MAD, which propose the guest's sites, 3 runs (96 to 120 atoms): 74 to 236 s each on 16 vCPUs (AMD EPYC).", "r²SCAN relaxation, 11 runs (96 to 121 atoms): 79 to 487 s each on 8 vCPUs (AMD EPYC).", "r²SCAN single point, with a search for lower electronic states, in the DFT code, 2 runs (96 atoms): 659 to 863 s each on 8 vCPUs (AMD EPYC).", "PBEsol stresses of the perfect crystal, for its lattice, in the DFT code (2 atoms): 13 s on 16 vCPUs (AMD EPYC).", "PBEsol single point, with a search for lower electronic states, in the DFT code, 2 runs (96 atoms): 295 to 417 s each on 8 vCPUs (AMD EPYC).", "RPBE stresses of the perfect crystal, for its lattice, in the DFT code (2 atoms): 13 s on 16 vCPUs (AMD EPYC).", "RPBE single point, with a search for lower electronic states, in the DFT code, 2 runs (96 atoms): 255 to 420 s each on 8 vCPUs (AMD EPYC).", "r²SCAN single point, with a search for lower electronic states, in the DFT code, 6 runs (120 atoms): 40 to 172 s each on one H200.", "r²SCAN single point, with a search for lower electronic states, in the DFT code, 6 runs (120 to 121 atoms): 785 to 1,027 s each on 16 vCPUs (AMD EPYC, Intel Xeon).", "PBEsol single point, with a search for lower electronic states, in the DFT code, 2 runs (120 atoms): 269 to 270 s each on 16 vCPUs (AMD EPYC).", "RPBE single point, with a search for lower electronic states, in the DFT code, 2 runs (120 atoms): 363 to 508 s each on 16 vCPUs (AMD EPYC).", "r²SCAN relaxation (120 atoms): 705 s on 16 vCPUs (AMD EPYC).", "r²SCAN relaxation, 5 runs (120 atoms): 20 to 32 s each on one H200.", "PBEsol single point, with a search for lower electronic states, in the DFT code, 2 runs (120 atoms): 29 to 32 s each on one H200.", "RPBE single point, with a search for lower electronic states, in the DFT code, 2 runs (120 atoms): 47 to 51 s each on one H200."]}